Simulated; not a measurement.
{"series": "Adsorption of the compounds MMe3 on TiN(111), with a full layer of NH in the places of the next N, beyond DFT", "what_changes": "the central atom M", "about": "These values are gathered from the members' own records, and the series may have further members that aren't given here. A pair of members is compared in the methods that have both. The methods disagree on it if two put it in opposite orders, each by more than any stated margin, and it's otherwise too close to tell if one is within that margin. Signs are counted likewise. A percentage is null where the mean size is within the margin. Agreement between methods doesn't show that they're right.", "quantities": [{"quantity": "adsorption energy, in eV", "methods_and_checks": ["Plane-wave PAW DFT, with one adsorbate in a periodic slab's cell. A learned potential proposed the poses, r²SCAN+rVV10 relaxed the best, and the other functionals took its lowest structure, which they relaxed again on metals and left as it was elsewhere, so another form may be lower in them. Each value is for the lowest structure found in which the adsorbate stays whole, counted from the clean slab and the free adsorbate, and is negative for binding. A member that reacted in every start, or in effect in its lowest structure, is missing. Reactions weren't searched for and no barrier was calculated, so a member with no remark on a lower product may be only metastable too. Members can also differ in their cell, as each one's coverage shows, and unlike surfaces in their slab's thickness and in how fully they're ended. The methods beyond DFT are single points on r²SCAN+rVV10's structures. The RPA takes the whole slab and PBEsol's orbitals, and rSE adds renormalised single excitations. A CCSD(T)-corrected value is RPA+rSE's on the slab, or failing that r²SCAN+rVV10's, plus CCSD(T)'s difference from it on a capped cluster."], "members": [{"member": "AlMe3", "note": "1.1 per nm²; Al bonded to the surface's N at 2.04 Å; counted from the monomer, though its vapour can be largely dimers; in r²SCAN+rVV10 its class is unchecked against measurements; in RPA its class is unchecked against measurements", "RPA": -0.74, "r²SCAN+rVV10": -1.0, "rev-vdW-DF2": -0.8, "vdW-DF2": -0.47}, {"member": "GaMe3", "note": "1.1 per nm²; no bond to the surface; in r²SCAN+rVV10 its class is unchecked against measurements; in RPA its class is unchecked against measurements", "RPA": -0.47, "r²SCAN+rVV10": -0.61, "rev-vdW-DF2": -0.5, "vdW-DF2": -0.51}, {"member": "InMe3", "note": "1.1 per nm²; In partly bonded to the surface's N at 2.55 Å; in r²SCAN+rVV10 its class is unchecked against measurements; in RPA its class is unchecked against measurements", "RPA": -0.54, "r²SCAN+rVV10": -0.74, "rev-vdW-DF2": -0.56, "vdW-DF2": -0.55}], "agreement": {"margin": 0.05, "all methods": {"on_each_member's_sign": {"agree": 3, "disagree": 0}, "on_each_pair's_order": {"agree": 0, "disagree": 1, "too_close_to_tell": 2}}, "r²SCAN+rVV10 against RPA": {"on_each_member's_sign": {"agree": 3, "disagree": 0}, "on_each_pair's_order": {"agree": 3, "disagree": 0}, "mean_difference": -0.2, "mean_absolute_difference_as_percent_of_the_mean_size": 34.3, "mean_absolute_difference_in_changes_between_members_as_percent_of_their_mean_size": 44.4}, "rev-vdW-DF2 against RPA": {"on_each_member's_sign": {"agree": 3, "disagree": 0}, "on_each_pair's_order": {"agree": 3, "disagree": 0}, "mean_difference": -0.0367, "mean_absolute_difference_as_percent_of_the_mean_size": 6.3, "mean_absolute_difference_in_changes_between_members_as_percent_of_their_mean_size": 14.8}, "vdW-DF2 against RPA": {"on_each_member's_sign": {"agree": 3, "disagree": 0}, "on_each_pair's_order": {"agree": 0, "disagree": 1, "too_close_to_tell": 2}, "mean_difference": 0.0733, "mean_absolute_difference_as_percent_of_the_mean_size": 18.3, "mean_absolute_difference_in_changes_between_members_as_percent_of_their_mean_size": 114.8}}}]}